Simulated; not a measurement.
{"material": "F-43m ScPdSb(110) on Fm-3m CaF₂(110)", "family": "junctions of semiconductors and insulators", "design": {"substrate": "CaF2", "film": "ScPdSb", "fit": 1}, "method": "One abrupt interface between two stoichiometric slabs in vacuum, at 0 K, with the film strained to the substrate. Indices are on the axes of each space group's standard setting. Each crystal was relaxed beforehand in r²SCAN+rVV10 in VASP. The learned potential PET-MAD ranked its faces and endings, and with D3 chose the arrangement, and but for magnetic metals and some other magnets set the film's thinning and inner displacements and each slab's far face, which DFT holds as they are. r²SCAN+rVV10 in our DFT code (PAW, 480 eV, dipole correction) relaxed up to 6 Å on each side of the interface, and the same atoms of each slab alone, for up to three pairs of endings. The values are those of the pair with the highest work of separation less the cost of its two cuts, which is the potential's less what the bare slabs gain in DFT. Band edges are those of the unstrained bulk crystals in HSE06, plus any spin–orbit shift from r²SCAN in VASP, lined up by the atoms' potentials in each slab's middle, and followed to the interface along any field there.", "check_against_measurements": {"summary": "The valence offsets were compared with published measurements on 103 pairs, whatever face was measured, and the conduction offsets on 40, many of them derived from measured gaps. They were 0.91 and 0.93 eV off (root mean square). Half of the valence offsets were within 0.38 eV, but 19 missed by over 1 eV, and the worst by 3.9 eV. Sorted afterwards, those with a face that is said to be made neutral by a partly filled plane, or with a warning of a field, did no better than predicting no change, and those with a gap of over 6 eV were about 1.2 eV off. The work and the dipole are unchecked. About a fifth of the library was added after this comparison: most of its magnets, ordered alloys and semimetals, every crystal of over 24 atoms, and those with Pr, Nd or a noble gas.", "properties": {"valence offset": {"bar": "missed, with a mean error in a change of 0.92 eV, against a bar of 0.35 and 1.76 for predicting no change", "least_change_taken_as_resolved": "0.95 eV"}, "conduction offset": {"bar": "missed, with a mean error in a change of 0.70 eV, against a bar of 0.35 and 1.42 for predicting no change", "least_change_taken_as_resolved": "0.95 eV"}}}, "known_limit": "Our DFT code often warns that a k-mesh, which is shifted off Γ, lacks the crystal's symmetry. For 107 bulk crystals with that warning, the HSE06 gaps were within 0.1 eV of VASP's. Its effect on the slabs is untested.", "warnings": ["Nothing tests how far the two crystals would react in time, or whether this interface could be grown. Other faces, endings or oxygen contents can give very different values."], "caution": "Some of these results are doubtful; see the notes after them.", "substrate": {"formula": "CaF2", "space_group": "Fm-3m", "lattice_lengths_A": [5.427, 5.427, 5.427], "face": "(110)", "cells_in_the_ending": 1, "outer_planes_before_relaxing": "CaF₂, CaF₂ at 1.9 Å", "on_the_relaxed_bare_face": "each element's outermost atom lies at a depth of 0.0 Å for F and 0.2 Å for Ca", "hse06_gap_eV": 9.49, "r2scan_rvv10_gap_without_spin_orbit_coupling_eV": 7.94, "spin_orbit_coupling_included": false, "bare_ionisation_energy_eV": 8.77, "bare_electron_affinity_eV": -0.72}, "film": {"formula": "ScPdSb", "space_group": "F-43m", "lattice_lengths_A": [6.328, 6.328, 6.328], "face": "(110)", "cells_in_the_ending": 1, "outer_planes_before_relaxing": "ScPdSb, ScPdSb at 2.2 Å", "on_the_relaxed_bare_face": "each element's outermost atom lies at a depth of 0.0 Å for Sb, 0.3 Å for Sc and 0.3 Å for Pd", "note": "The lattice lengths are the unstrained crystal's, and the bare levels the strained film's.", "hse06_gap_eV": 0.4, "r2scan_rvv10_gap_without_spin_orbit_coupling_eV": 0.33, "spin_orbit_coupling_included": true, "bare_ionisation_energy_eV": 3.97, "bare_electron_affinity_eV": 3.57}, "fit": "3 cells of ScPdSb(110) on 4 of CaF₂(110), with [1-1-2] along [1-10], in 83.3 Å² and 210 atoms; the film is strained by −1.0% and −1.0% in the plane and +0.8% along its normal", "values": {"valence_offset_eV": 7.41, "conduction_offset_eV": -1.68, "work_of_separation_J_per_m2": 0.78, "shortest_distance_across_A": 2.05, "interface_dipole_eV": 2.61, "alignment": "straddling (type I), with the lower conduction edge in ScPdSb and the higher valence edge in ScPdSb"}, "standard_errors": {}, "definitions": {"valence_offset_eV": "The film's valence edge less the substrate's.", "conduction_offset_eV": "The film's conduction edge less the substrate's.", "work_of_separation_J_per_m2": "The energy to part the interface into two relaxed slabs, with the film still strained.", "shortest_distance_across_A": "The shortest distance between an atom of the substrate and one of the film.", "interface_dipole_eV": "How far joining raises the film's levels against the substrate's, from where a common vacuum level puts them."}, "search": ["the learned potential PET-MAD, with D3's dispersion, relaxed 32 placings, and has a work of separation of 1.12 J/m² for this one", "CaF₂ ends, before relaxing and in one cell of its face, in CaF₂, CaF₂ at 1.9 Å", "ScPdSb ends, before relaxing and in one cell of its face, in ScPdSb, ScPdSb at 2.2 Å"], "other_endings": [], "bonding": "shortest distance across 2.05 Å (Sc–F, the film's atom first); contacts within 1.17 times their covalent radii and 0.7 Å of both atoms' shortest: Sc–F 4.8 per nm² at 2.05–2.13 Å, Pd–Ca 1.2 per nm² at 2.93 Å, Sb–Ca 4.8 per nm² at 3.13–3.45 Å", "structure": {"cell_A": [[7.675, 0.0, 0.0], [0.0, 10.854, 0.0], [0.0, 0.0, 53.76]], "symbols": "Ca F F Ca F F Ca F F Ca F F Ca F F Ca F F Ca F F Ca F F Ca F F Ca F F Ca F F Ca F F Ca F F Ca F F Ca F F Ca F F Ca F F Ca F F Ca F F Ca F F Ca F F Ca F F Ca F F Ca F F Ca F F Ca F F Ca F F Ca F F Ca F F Ca F F Ca F F Ca F F Ca F F Ca F F Ca F F Ca F F Ca F F Ca F F Ca F F Ca F F Sc Pd Sb Sc Pd Sb Sc Pd Sb Sc Pd Sb Sc Pd Sb Sc Pd Sb Sc Pd Sb Sc Pd Sb Sc Pd Sb Sc Pd Sb Sc Pd Sb Sc Pd Sb Sc Pd Sb Sc Pd Sb Sc Pd Sb Sc Pd Sb Sc Pd Sb Sc Pd Sb Sc Pd Sb Sc Pd Sb Sc Pd Sb Sc Pd Sb Sc Pd Sb Sc Pd Sb Sc Pd Sb Sc Pd Sb Sc Pd Sb Sc Pd Sb Sc Pd Sb Sc Pd Sb", "substrate_atoms": 120, "positions_from_the_learned_potential_A": [[1.92, 2.71, 6.75], [0.0, 4.0, 6.57], [0.0, 1.43, 6.56], [0.0, 10.85, 8.42], [1.92, 1.35, 8.52], [1.92, 4.08, 8.53], [1.92, 2.71, 10.44], [0.0, 4.07, 10.41], [0.0, 1.35, 10.41], [0.0, 0.0, 12.34], [1.92, 1.36, 12.34], [1.92, 4.07, 12.34], [1.92, 2.71, 14.26], [0.0, 4.07, 14.26], [0.0, 1.36, 14.26], [0.0, 0.0, 16.18], [1.92, 1.36, 16.18], [1.92, 4.07, 16.18], [1.92, 2.71, 18.09], [0.0, 4.07, 18.09], [0.0, 1.36, 18.09], [0.03, 0.01, 19.96], [1.91, 1.38, 20.01], [1.91, 4.11, 20.1], [1.96, 2.79, 21.89], [7.5, 4.05, 22.08], [0.17, 1.36, 22.07], [7.4, 10.85, 23.81], [3.1, 1.57, 25.21], [2.03, 4.1, 23.67], [1.92, 8.14, 6.75], [0.0, 9.43, 6.57], [0.0, 6.85, 6.56], [0.0, 5.43, 8.42], [1.92, 6.78, 8.52], [1.92, 9.5, 8.53], [1.92, 8.14, 10.44], [0.0, 9.5, 10.41], [0.0, 6.78, 10.41], [0.0, 5.43, 12.34], [1.92, 6.78, 12.34], [1.92, 9.5, 12.34], [1.92, 8.14, 14.26], [0.0, 9.5, 14.26], [0.0, 6.78, 14.26], [0.0, 5.43, 16.18], [1.92, 6.78, 16.18], [1.92, 9.5, 16.18], [1.92, 8.14, 18.09], [0.0, 9.5, 18.09], [0.0, 6.78, 18.09], [7.64, 5.42, 19.95], [1.93, 6.75, 20.08], [1.92, 9.49, 20.03], [1.92, 8.09, 21.87], [0.1, 9.5, 22.01], [7.58, 6.78, 21.98], [0.29, 5.44, 23.79], [1.93, 6.92, 23.79], [1.68, 10.19, 24.66], [5.76, 2.71, 6.75], [3.84, 4.0, 6.57], [3.84, 1.43, 6.56], [3.84, 10.85, 8.42], [5.76, 1.35, 8.52], [5.76, 4.08, 8.53], [5.76, 2.71, 10.44], [3.84, 4.07, 10.41], [3.84, 1.35, 10.41], [3.84, 0.0, 12.34], [5.76, 1.36, 12.34], [5.76, 4.07, 12.34], [5.76, 2.71, 14.26], [3.84, 4.07, 14.26], [3.84, 1.36, 14.26], [3.84, 0.0, 16.18], [5.76, 1.36, 16.18], [5.76, 4.07, 16.18], [5.76, 2.71, 18.09], [3.84, 4.07, 18.09], [3.84, 1.36, 18.09], [3.79, 0.01, 19.99], [5.76, 1.32, 20.1], [5.77, 4.05, 20.01], [5.7, 2.64, 21.89], [4.02, 4.13, 22.03], [3.63, 1.31, 22.05], [3.95, 10.71, 24.03], [5.65, 1.28, 23.63], [4.76, 3.87, 25.08], [5.76, 8.14, 6.75], [3.84, 9.43, 6.57], [3.84, 6.85, 6.56], [3.84, 5.43, 8.42], [5.76, 6.78, 8.52], [5.76, 9.5, 8.53], [5.76, 8.14, 10.44], [3.84, 9.5, 10.41], [3.84, 6.78, 10.41], [3.84, 5.43, 12.34], [5.76, 6.78, 12.34], [5.76, 9.5, 12.34], [5.76, 8.14, 14.26], [3.84, 9.5, 14.26], [3.84, 6.78, 14.26], [3.84, 5.43, 16.18], [5.76, 6.78, 16.18], [5.76, 9.5, 16.18], [5.76, 8.14, 18.09], [3.84, 9.5, 18.09], [3.84, 6.78, 18.09], [3.88, 5.42, 19.97], [5.76, 6.8, 20.02], [5.74, 9.53, 20.09], [5.76, 8.2, 21.88], [3.71, 9.49, 22.09], [3.98, 6.8, 22.04], [3.75, 5.54, 23.94], [6.05, 6.26, 24.66], [5.77, 9.34, 23.81], [5.12, 10.09, 46.92], [2.53, 9.21, 46.93], [2.5, 1.09, 47.2], [1.31, 10.07, 44.82], [6.43, 9.16, 44.75], [3.87, 8.26, 44.79], [5.16, 10.06, 42.53], [2.6, 9.16, 42.53], [2.59, 1.02, 42.53], [1.32, 10.06, 40.28], [6.43, 9.16, 40.28], [3.87, 8.26, 40.28], [5.16, 10.06, 38.02], [2.6, 9.16, 38.02], [2.59, 1.02, 38.02], [1.32, 10.06, 35.77], [6.43, 9.16, 35.77], [3.87, 8.26, 35.77], [5.16, 10.06, 33.51], [2.6, 9.16, 33.51], [2.59, 1.02, 33.51], [1.33, 10.06, 31.27], [6.44, 9.16, 31.26], [3.87, 8.26, 31.28], [5.18, 10.05, 29.01], [2.61, 9.16, 29.06], [2.63, 1.01, 29.02], [1.4, 10.07, 26.76], [6.45, 9.15, 26.88], [3.86, 8.32, 26.72], [0.0, 2.86, 46.92], [5.09, 1.97, 46.93], [5.06, 4.71, 47.2], [3.87, 2.83, 44.82], [1.31, 1.92, 44.75], [6.43, 1.02, 44.79], [0.04, 2.82, 42.53], [5.15, 1.92, 42.53], [5.14, 4.64, 42.53], [3.88, 2.82, 40.28], [1.32, 1.92, 40.28], [6.42, 1.02, 40.28], [0.04, 2.82, 38.02], [5.15, 1.92, 38.02], [5.14, 4.64, 38.02], [3.88, 2.82, 35.77], [1.32, 1.92, 35.77], [6.42, 1.02, 35.77], [0.04, 2.82, 33.51], [5.15, 1.92, 33.51], [5.14, 4.64, 33.51], [3.88, 2.82, 31.26], [1.32, 1.92, 31.26], [6.43, 1.02, 31.27], [0.04, 2.83, 29.01], [5.16, 1.92, 29.02], [5.15, 4.61, 29.03], [3.96, 2.78, 26.56], [1.27, 1.98, 26.95], [6.44, 1.0, 26.78], [2.56, 6.47, 46.92], [7.65, 5.59, 46.93], [7.61, 8.33, 47.2], [6.43, 6.45, 44.82], [3.87, 5.54, 44.75], [1.31, 4.64, 44.79], [2.6, 6.44, 42.53], [0.04, 5.54, 42.53], [0.03, 8.26, 42.53], [6.43, 6.44, 40.28], [3.87, 5.54, 40.28], [1.31, 4.64, 40.28], [2.6, 6.44, 38.02], [0.04, 5.54, 38.02], [0.03, 8.26, 38.02], [6.43, 6.44, 35.77], [3.87, 5.54, 35.77], [1.31, 4.64, 35.77], [2.6, 6.44, 33.51], [0.04, 5.54, 33.51], [0.03, 8.26, 33.51], [6.42, 6.45, 31.29], [3.87, 5.53, 31.27], [1.3, 4.64, 31.28], [2.55, 6.46, 29.07], [7.67, 5.55, 29.07], [0.06, 8.24, 29.02], [6.33, 6.45, 26.74], [3.73, 5.61, 27.02], [1.2, 4.7, 26.77]], "relaxed_positions_A": [[1.92, 2.71, 6.75], [0.0, 4.0, 6.57], [0.0, 1.43, 6.56], [0.0, 10.85, 8.42], [1.92, 1.35, 8.52], [1.92, 4.08, 8.53], [1.92, 2.71, 10.44], [0.0, 4.07, 10.41], [0.0, 1.35, 10.41], [0.0, 0.0, 12.34], [1.92, 1.36, 12.34], [1.92, 4.07, 12.34], [1.92, 2.71, 14.26], [0.0, 4.07, 14.26], [0.0, 1.36, 14.26], [0.0, 0.0, 16.18], [1.92, 1.36, 16.18], [1.92, 4.07, 16.18], [1.92, 2.71, 18.09], [0.0, 4.07, 18.09], [0.0, 1.36, 18.09], [0.03, 0.02, 20.01], [1.85, 1.37, 19.93], [1.91, 4.11, 20.04], [1.94, 2.79, 21.88], [7.48, 4.07, 22.0], [0.2, 1.37, 22.06], [7.45, 10.78, 23.76], [3.1, 1.48, 24.77], [2.01, 4.18, 23.52], [1.92, 8.14, 6.75], [0.0, 9.43, 6.57], [0.0, 6.85, 6.56], [0.0, 5.43, 8.42], [1.92, 6.78, 8.52], [1.92, 9.5, 8.53], [1.92, 8.14, 10.44], [0.0, 9.5, 10.41], [0.0, 6.78, 10.41], [0.0, 5.43, 12.34], [1.92, 6.78, 12.34], [1.92, 9.5, 12.34], [1.92, 8.14, 14.26], [0.0, 9.5, 14.26], [0.0, 6.78, 14.26], [0.0, 5.43, 16.18], [1.92, 6.78, 16.18], [1.92, 9.5, 16.18], [1.92, 8.14, 18.09], [0.0, 9.5, 18.09], [0.0, 6.78, 18.09], [7.63, 5.41, 20.01], [1.93, 6.77, 20.04], [1.96, 9.5, 19.99], [1.95, 8.13, 21.88], [0.1, 9.5, 21.89], [7.59, 6.8, 21.91], [0.26, 5.46, 23.75], [1.93, 6.9, 23.69], [1.68, 9.95, 24.56], [5.76, 2.71, 6.75], [3.84, 4.0, 6.57], [3.84, 1.43, 6.56], [3.84, 10.85, 8.42], [5.76, 1.35, 8.52], [5.76, 4.08, 8.53], [5.76, 2.71, 10.44], [3.84, 4.07, 10.41], [3.84, 1.35, 10.41], [3.84, 0.0, 12.34], [5.76, 1.36, 12.34], [5.76, 4.07, 12.34], [5.76, 2.71, 14.26], [3.84, 4.07, 14.26], [3.84, 1.36, 14.26], [3.84, 0.0, 16.18], [5.76, 1.36, 16.18], [5.76, 4.07, 16.18], [5.76, 2.71, 18.09], [3.84, 4.07, 18.09], [3.84, 1.36, 18.09], [3.82, 0.04, 20.04], [5.82, 1.35, 20.04], [5.76, 4.05, 19.96], [5.66, 2.63, 21.96], [4.04, 4.21, 21.95], [3.68, 1.53, 21.69], [4.07, 10.39, 24.28], [5.56, 0.78, 23.15], [4.73, 3.61, 24.67], [5.76, 8.14, 6.75], [3.84, 9.43, 6.57], [3.84, 6.85, 6.56], [3.84, 5.43, 8.42], [5.76, 6.78, 8.52], [5.76, 9.5, 8.53], [5.76, 8.14, 10.44], [3.84, 9.5, 10.41], [3.84, 6.78, 10.41], [3.84, 5.43, 12.34], [5.76, 6.78, 12.34], [5.76, 9.5, 12.34], [5.76, 8.14, 14.26], [3.84, 9.5, 14.26], [3.84, 6.78, 14.26], [3.84, 5.43, 16.18], [5.76, 6.78, 16.18], [5.76, 9.5, 16.18], [5.76, 8.14, 18.09], [3.84, 9.5, 18.09], [3.84, 6.78, 18.09], [3.88, 5.43, 20.02], [5.76, 6.79, 19.97], [5.73, 9.52, 20.02], [5.77, 8.2, 21.85], [3.74, 9.54, 22.1], [3.97, 6.84, 21.97], [3.76, 5.52, 23.92], [5.98, 6.13, 24.56], [5.95, 9.09, 23.83], [5.1, 9.87, 46.75], [2.51, 8.98, 46.76], [2.48, 0.87, 47.03], [1.29, 9.84, 44.65], [6.41, 8.94, 44.58], [3.85, 8.03, 44.62], [5.13, 9.84, 42.37], [2.57, 8.93, 42.37], [2.56, 0.8, 42.36], [1.3, 9.84, 40.11], [6.41, 8.93, 40.11], [3.84, 8.04, 40.11], [5.13, 9.84, 37.86], [2.57, 8.93, 37.86], [2.56, 0.8, 37.85], [1.3, 9.84, 35.6], [6.41, 8.93, 35.6], [3.84, 8.04, 35.6], [5.13, 9.84, 33.35], [2.57, 8.93, 33.35], [2.56, 0.8, 33.34], [1.29, 9.85, 31.1], [6.41, 8.94, 31.09], [3.84, 8.04, 31.11], [5.13, 9.84, 28.85], [2.55, 8.96, 28.91], [2.59, 0.82, 28.79], [1.31, 9.84, 26.65], [6.39, 8.96, 26.73], [3.78, 8.08, 26.58], [-0.02, 2.63, 46.75], [5.07, 1.75, 46.76], [5.03, 4.49, 47.03], [3.85, 2.61, 44.65], [1.29, 1.7, 44.58], [6.41, 0.8, 44.62], [0.02, 2.6, 42.37], [5.13, 1.7, 42.37], [5.12, 4.42, 42.36], [3.85, 2.6, 40.11], [1.29, 1.7, 40.11], [6.4, 0.8, 40.11], [0.02, 2.6, 37.86], [5.13, 1.7, 37.86], [5.12, 4.42, 37.85], [3.85, 2.6, 35.6], [1.29, 1.7, 35.6], [6.4, 0.8, 35.6], [0.02, 2.6, 33.35], [5.13, 1.7, 33.35], [5.12, 4.42, 33.34], [3.86, 2.59, 31.08], [1.3, 1.7, 31.08], [6.4, 0.81, 31.08], [0.02, 2.6, 28.81], [5.11, 1.71, 28.83], [5.11, 4.38, 28.85], [3.89, 2.63, 26.28], [1.23, 1.75, 26.71], [6.34, 0.83, 26.54], [2.54, 6.25, 46.75], [7.63, 5.37, 46.76], [7.59, 8.1, 47.03], [6.41, 6.23, 44.65], [3.85, 5.32, 44.58], [1.29, 4.42, 44.62], [2.58, 6.22, 42.37], [0.02, 5.32, 42.37], [0.01, 8.04, 42.36], [6.41, 6.22, 40.11], [3.85, 5.32, 40.11], [1.29, 4.42, 40.11], [2.58, 6.22, 37.86], [0.02, 5.32, 37.86], [0.01, 8.04, 37.85], [6.41, 6.22, 35.6], [3.85, 5.32, 35.6], [1.29, 4.42, 35.6], [2.58, 6.22, 33.35], [0.02, 5.32, 33.35], [0.01, 8.04, 33.34], [6.39, 6.23, 31.12], [3.85, 5.31, 31.11], [1.27, 4.41, 31.11], [2.53, 6.24, 28.9], [7.64, 5.34, 28.92], [0.01, 8.02, 28.84], [6.26, 6.25, 26.67], [3.69, 5.36, 26.85], [1.13, 4.49, 26.59]], "largest_force_eV_per_A": 0.016}, "notes_on_the_results": {"warnings": ["The joined cell has rearranged, moving an atom of F in CaF₂ by 1.5 Å, and another search could end elsewhere.", "The crystals have begun to react or mix, and the values include that. These atoms have lost at least half of their shortest bonds to their own crystal, and are bonded to the other: 1 F of CaF₂ (from Ca to Sc)."]}, "run_times": ["structure search with the learned potential PET-MAD and D3 (210 atoms): 566 s on 16 vCPUs (AMD EPYC).", "r²SCAN+rVV10 potentials and edges of a bulk crystal in our DFT code, 2 runs (3 atoms): 9 to 10 s each on 16 vCPUs (Intel Xeon).", "HSE06 band edges of a bulk crystal in our DFT code, 2 runs (3 atoms): 5 to 9 s each on 16 vCPUs (AMD EPYC, Intel Xeon).", "r²SCAN+rVV10 relaxation of a slab in our DFT code (210 atoms): 3,737 s on 16 vCPUs (Intel Xeon).", "r²SCAN+rVV10 relaxation of a slab in our DFT code, 3 runs (90 to 210 atoms): 88 to 518 s each on 16 vCPUs (Intel Xeon).", "r²SCAN+rVV10 single point of a slab in our DFT code, 3 runs (90 to 210 atoms): 141 to 841 s each on 16 vCPUs (Intel Xeon)."]}